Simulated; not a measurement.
{"material": "Pnma GdAlO₃(110) on R-3m B₆O(10-11)", "family": "junctions of semiconductors and insulators", "design": {"substrate": "B6O", "film": "GdAlO3", "fit": 1}, "method": "One abrupt interface between two stoichiometric slabs in vacuum, at 0 K, with the film strained to the substrate. Each crystal was relaxed beforehand in r²SCAN+rVV10 in VASP. The learned potential PET-MAD ranked its faces and endings, and with D3 chose the arrangement, and but for a ferromagnet set the film's thinning and inner displacements and each slab's far face, which DFT holds as they are. r²SCAN+rVV10 in our DFT code (PAW, 480 eV, dipole correction) relaxed up to 6 Å on each side of the interface, and the same atoms of each slab alone, for up to three pairs of endings. The values are those of the pair with the highest work of separation less what its two cuts cost in the potential. Band edges are those of the unstrained bulk crystals in HSE06, plus any spin–orbit shift from r²SCAN in VASP, lined up by the atoms' potentials in each slab's middle, and followed to the interface along any field there.", "check_against_measurements": {"summary": "The valence offsets were compared with published measurements on 103 pairs, whatever face was measured, and the conduction offsets on 40, many of them derived from measured gaps. They were 0.91 and 0.93 eV off (root mean square). Half of the valence offsets were within 0.38 eV, but 19 missed by over 1 eV, and the worst by 3.9 eV. Sorted afterwards, those with a face that is said to be made neutral by a partly filled plane, or with a warning of a field, did no better than predicting no change, and those with a gap of over 6 eV were about 1.2 eV off. The work and the dipole are unchecked. About a fifth of the library was added after this comparison: most of its magnets, ordered alloys and semimetals, every crystal of over 24 atoms, and those with Pr, Nd or a noble gas.", "properties": {"valence offset": {"bar": "missed, with a mean error in a change of 0.92 eV, against a bar of 0.35 and 1.76 for predicting no change", "least_change_taken_as_resolved": "0.95 eV"}, "conduction offset": {"bar": "missed, with a mean error in a change of 0.70 eV, against a bar of 0.35 and 1.42 for predicting no change", "least_change_taken_as_resolved": "0.95 eV"}}}, "warnings": ["The 4f electrons of Gd are held in the core, as for a trivalent atom.", "Nothing tests whether the two crystals would react, or whether this interface could be grown. Other faces, endings or oxygen contents can give very different values."], "caution": "Some of these results are doubtful; see the notes after them.", "substrate": {"formula": "B6O", "space_group": "R-3m", "lattice_lengths_A": [5.373, 5.373, 12.259], "face": "(10-11)", "cells_in_the_ending": 1, "outer_planes_before_relaxing": "B₂O, B₂ at 0.8 Å, B₄ at 1.6 Å, B₂ at 2.5 Å", "hse06_gap_eV": 2.8, "spin_orbit_coupling_included": false, "bare_ionisation_energy_eV": 6.8, "bare_electron_affinity_eV": 4.0}, "film": {"formula": "GdAlO3", "space_group": "Pnma", "lattice_lengths_A": [5.278, 7.403, 5.214], "face": "(110)", "cells_in_the_ending": 1, "outer_planes_before_relaxing": "GdO₂, O at 0.5 Å, Al₂ at 1.2 Å, GdO₂ at 2.1 Å", "hse06_gap_eV": 6.84, "spin_orbit_coupling_included": true, "bare_ionisation_energy_eV": 7.32, "bare_electron_affinity_eV": 0.49}, "fit": "1 cell of GdAlO₃(110) on 2 of B₆O(10-11), with [001] along [1-10-1], in 47.0 Å² and 202 atoms; the film is strained by +2.5% and −3.4% in the plane and +0.8% along its normal", "values": {"valence_offset_eV": -2.28, "conduction_offset_eV": 1.75, "work_of_separation_J_per_m2": 3.43, "shortest_distance_across_A": 1.44, "interface_dipole_eV": -1.76, "alignment": "straddling (type I), with the lower conduction edge in B₆O and the higher valence edge in B₆O"}, "standard_errors": {"work_of_separation_J_per_m2": 0.02, "valence_offset_eV": 0.11, "conduction_offset_eV": 0.11, "interface_dipole_eV": 0.21}, "definitions": {"valence_offset_eV": "The film's valence edge less the substrate's.", "conduction_offset_eV": "The film's conduction edge less the substrate's.", "work_of_separation_J_per_m2": "The energy to part the interface into two relaxed slabs, with the film still strained.", "shortest_distance_across_A": "The shortest distance between an atom of the substrate and one of the film.", "interface_dipole_eV": "How far joining raises the film's levels against the substrate's, from where a common vacuum level puts them.", "standard_errors": "Rough allowances for tied endings, a field in a slab or charge in r²SCAN's bands. They aren't statistical, and leave out the method's own error."}, "search": ["the learned potential PET-MAD, with D3's dispersion, relaxed 32 placings of 2 pairs of endings, and has a work of separation of 3.51 J/m² for this one", "B₆O ends, before relaxing and in one cell of its face, in B₂O, B₂ at 0.8 Å, B₄ at 1.6 Å, B₂ at 2.5 Å", "GdAlO₃ ends, before relaxing and in one cell of its face, in GdO₂, O at 0.5 Å, Al₂ at 1.2 Å, GdO₂ at 2.1 Å", "the potential has no spin, and was given Y in place of Gd"], "other_endings": ["in the same DFT with GdAlO₃ ending in GdO₂, O at 0.4 Å, Al₂ at 1.1 Å, GdO₂ at 2.0 Å, which ranks 0.02 J/m² behind: valence offset −2.06 eV, conduction offset +1.97 eV, dipole −1.34 eV and work of separation 3.39 J/m²", "another pair of endings ties with the first, in this ranking or in the potential's alone, so its values could have come first"], "bonding": "shortest distance across 1.44 Å (O–B, the film's atom first); contacts within 1.17 times their covalent radii and 0.7 Å of both atoms' shortest: O–B 6.4 per nm² at 1.44–1.46 Å, Al–B 2.1 per nm² at 2.22 Å, Gd–O 2.1 per nm² at 2.24 Å, Gd–B 2.1 per nm² at 2.66 Å", "structure": {"cell_A": [[5.13, 0.0, 0.0], [-0.496, 9.155, 0.0], [0.0, 0.0, 50.4]], "symbols": "O B B B B B B B B B B B B O O B B B B B B B B B B B B O O B B B B B B B B B B B B O O B B B B B B B B B B B B O O B B B B B B B B B B B B O O B B B B B B B B B B B B O O B B B B B B B B B B B B O O B B B B B B B B B B B B O Gd O O O Al Al O Gd O O O O Gd O Al Al O Gd O O O O Gd O Al Al O Gd O O O O Gd O Al Al O Gd O O O O Gd O Al Al O Gd O O O O Gd O Al Al O Gd O O O O Gd O Al Al O Gd O O O O Gd O Al Al O Gd O O O O Gd O Al Al O O O Gd", "substrate_atoms": 112, "positions_from_the_learned_potential_A": [[0.65, 0.4, 6.87], [-0.07, 3.11, 7.19], [3.69, 2.27, 7.18], [3.6, 3.96, 7.59], [0.03, 1.42, 7.59], [0.99, 2.71, 8.48], [0.05, 4.23, 8.48], [2.65, 2.68, 8.49], [3.59, 1.15, 8.49], [-0.02, 1.48, 9.36], [3.62, 3.89, 9.36], [-0.01, 3.15, 9.88], [3.6, 2.21, 9.92], [0.68, 0.42, 10.13], [0.63, 3.54, 11.17], [2.86, 1.76, 11.37], [1.32, 0.81, 11.41], [1.34, 2.48, 11.94], [2.82, 0.08, 11.94], [3.79, 1.28, 12.81], [2.86, 2.8, 12.81], [0.35, 1.26, 12.83], [3.6, 4.32, 12.83], [2.8, 0.06, 13.69], [1.32, 2.47, 13.69], [2.82, 1.73, 14.23], [1.28, 0.79, 14.27], [0.69, 3.58, 14.46], [3.44, 2.12, 15.52], [0.54, 0.33, 15.72], [1.32, 3.96, 15.76], [4.15, 1.06, 16.29], [2.82, 3.23, 16.29], [3.79, 4.44, 17.16], [0.54, 1.38, 17.16], [0.35, 4.41, 17.18], [1.28, 2.9, 17.18], [2.8, 3.22, 18.04], [4.13, 1.04, 18.04], [0.5, 0.31, 18.58], [1.28, 3.94, 18.62], [3.51, 2.16, 18.81], [1.14, 0.68, 19.85], [0.54, 3.49, 20.04], [4.14, 2.55, 20.09], [4.16, 4.23, 20.62], [0.52, 1.81, 20.57], [1.51, 3.03, 21.45], [0.55, 4.57, 21.43], [3.18, 2.99, 21.52], [4.09, 1.48, 21.49], [0.52, 1.76, 22.25], [4.12, 4.26, 22.37], [0.55, 3.6, 22.8], [4.29, 2.57, 22.87], [1.01, 0.65, 23.09], [2.97, 4.98, 6.87], [2.25, 7.69, 7.19], [0.88, 6.84, 7.18], [0.78, 8.53, 7.59], [2.34, 6.0, 7.59], [3.3, 7.28, 8.48], [2.36, 8.81, 8.48], [-0.17, 7.26, 8.49], [0.77, 5.73, 8.49], [2.29, 6.05, 9.36], [0.81, 8.47, 9.36], [2.31, 7.72, 9.88], [0.79, 6.79, 9.92], [3.0, 4.99, 10.13], [2.95, 8.12, 11.17], [0.05, 6.33, 11.37], [3.64, 5.39, 11.41], [3.66, 7.06, 11.94], [0.01, 4.65, 11.94], [0.98, 5.86, 12.81], [0.05, 7.38, 12.81], [2.67, 5.84, 12.83], [0.78, 8.9, 12.83], [-0.02, 4.64, 13.69], [3.64, 7.05, 13.69], [0.01, 6.31, 14.23], [3.6, 5.36, 14.27], [3.01, 8.16, 14.46], [0.63, 6.69, 15.52], [2.86, 4.91, 15.72], [3.64, 8.54, 15.76], [1.34, 5.63, 16.29], [0.01, 7.81, 16.29], [0.98, 9.02, 17.16], [2.86, 5.95, 17.16], [2.67, 8.99, 17.18], [3.6, 7.47, 17.18], [-0.02, 7.79, 18.04], [1.32, 5.62, 18.04], [2.82, 4.89, 18.58], [3.6, 8.52, 18.62], [0.69, 6.73, 18.81], [3.45, 5.29, 19.86], [2.86, 8.07, 20.09], [1.32, 7.12, 20.11], [1.34, 8.77, 20.64], [2.82, 6.4, 20.66], [3.79, 7.61, 21.55], [2.83, 9.11, 21.52], [0.33, 7.52, 21.54], [1.29, 6.06, 21.51], [2.84, 6.36, 22.42], [1.24, 8.72, 22.38], [2.75, 8.11, 22.99], [1.32, 7.04, 23.01], [3.44, 5.26, 23.18], [1.94, 2.11, 43.34], [1.83, 9.15, 43.53], [4.86, 2.05, 43.16], [1.13, 4.22, 42.91], [4.72, 3.62, 42.13], [1.74, 8.25, 42.08], [3.09, 2.7, 41.53], [4.6, 0.81, 41.33], [4.08, 5.13, 41.33], [0.84, 7.03, 41.21], [3.28, 7.91, 41.23], [1.68, 0.52, 41.05], [1.9, 4.97, 41.02], [0.52, 2.93, 40.7], [2.08, 2.1, 40.03], [4.43, 6.64, 40.26], [3.61, 1.17, 39.36], [1.84, 8.26, 39.18], [2.45, 3.67, 39.1], [0.43, 5.5, 39.06], [2.97, 6.29, 39.07], [-0.36, 8.12, 38.98], [4.65, 3.47, 38.77], [1.07, 1.47, 38.62], [4.77, 0.53, 37.96], [1.95, 5.12, 37.98], [2.87, 8.74, 37.21], [4.37, 6.8, 37.08], [4.27, 2.11, 36.95], [0.95, 3.92, 36.89], [3.46, 4.76, 36.86], [1.47, 6.55, 36.8], [2.05, 1.92, 36.67], [0.28, 9.07, 36.56], [1.79, 8.14, 35.8], [4.6, 3.57, 35.8], [3.3, 7.22, 35.04], [2.03, 5.22, 34.92], [2.61, 0.59, 34.8], [0.61, 2.38, 34.73], [3.13, 3.21, 34.7], [-0.19, 5.02, 34.64], [4.84, 0.33, 34.52], [0.71, 7.55, 34.38], [4.44, 6.6, 33.63], [2.12, 2.02, 33.63], [3.04, 5.65, 32.88], [4.53, 3.72, 32.75], [3.94, 8.18, 32.62], [1.12, 0.84, 32.56], [3.63, 1.67, 32.53], [1.63, 3.46, 32.46], [1.72, 7.99, 32.34], [0.45, 5.98, 32.22], [1.96, 5.06, 31.47], [4.77, 0.48, 31.47], [3.47, 4.13, 30.71], [2.19, 2.13, 30.59], [2.28, 6.66, 30.47], [0.28, 8.45, 30.4], [3.3, 0.13, 30.37], [-0.02, 1.94, 30.31], [4.51, 6.4, 30.18], [0.88, 4.47, 30.05], [4.61, 3.51, 29.33], [1.78, 8.08, 29.32], [3.22, 2.54, 28.63], [4.7, 0.58, 28.46], [4.09, 5.05, 28.21], [0.75, 6.94, 28.24], [3.27, 7.69, 28.21], [1.78, 0.39, 28.22], [1.89, 4.98, 27.94], [0.62, 2.92, 27.93], [2.13, 1.96, 27.28], [4.4, 6.6, 27.02], [3.58, 1.01, 26.46], [1.84, 8.2, 26.34], [2.51, 3.44, 26.2], [0.42, 5.49, 26.07], [2.83, 6.19, 26.01], [-0.33, 8.12, 26.09], [4.68, 3.51, 26.08], [1.0, 1.34, 25.87], [4.75, 0.41, 25.18], [1.65, 5.63, 24.7], [2.98, 8.74, 24.27], [4.26, 2.14, 24.28], [1.04, 4.01, 24.09], [2.16, 2.14, 24.28]], "relaxed_positions_A": [[0.65, 0.4, 6.87], [-0.07, 3.11, 7.19], [3.69, 2.27, 7.18], [3.6, 3.96, 7.59], [0.03, 1.42, 7.59], [0.99, 2.71, 8.48], [0.05, 4.23, 8.48], [2.65, 2.68, 8.49], [3.59, 1.15, 8.49], [-0.02, 1.48, 9.36], [3.62, 3.89, 9.36], [-0.01, 3.15, 9.88], [3.6, 2.21, 9.92], [0.68, 0.42, 10.13], [0.63, 3.54, 11.17], [2.86, 1.76, 11.37], [1.32, 0.81, 11.41], [1.34, 2.48, 11.94], [2.82, 0.08, 11.94], [3.79, 1.28, 12.81], [2.86, 2.8, 12.81], [0.35, 1.26, 12.83], [3.6, 4.32, 12.83], [2.8, 0.06, 13.69], [1.32, 2.47, 13.69], [2.82, 1.73, 14.23], [1.28, 0.79, 14.27], [0.69, 3.58, 14.46], [3.44, 2.12, 15.52], [0.54, 0.33, 15.72], [1.32, 3.96, 15.76], [4.15, 1.06, 16.29], [2.82, 3.23, 16.29], [3.79, 4.44, 17.16], [0.54, 1.38, 17.16], [0.35, 4.41, 17.18], [1.28, 2.9, 17.18], [2.8, 3.22, 18.04], [4.13, 1.04, 18.04], [0.5, 0.31, 18.58], [1.28, 3.94, 18.62], [3.51, 2.16, 18.81], [1.13, 0.68, 19.86], [0.55, 3.49, 20.04], [4.14, 2.54, 20.1], [4.15, 4.23, 20.63], [0.52, 1.8, 20.59], [1.51, 3.03, 21.47], [0.56, 4.56, 21.44], [3.19, 3.0, 21.54], [4.1, 1.48, 21.51], [0.53, 1.75, 22.28], [4.13, 4.28, 22.39], [0.56, 3.62, 22.84], [4.31, 2.57, 22.91], [1.03, 0.64, 23.11], [2.97, 4.98, 6.87], [2.25, 7.69, 7.19], [0.88, 6.84, 7.18], [0.78, 8.53, 7.59], [2.34, 6.0, 7.59], [3.3, 7.28, 8.48], [2.36, 8.81, 8.48], [-0.17, 7.26, 8.49], [0.77, 5.73, 8.49], [2.29, 6.05, 9.36], [0.81, 8.47, 9.36], [2.31, 7.72, 9.88], [0.79, 6.79, 9.92], [3.0, 4.99, 10.13], [2.95, 8.12, 11.17], [0.05, 6.33, 11.37], [3.64, 5.39, 11.41], [3.66, 7.06, 11.94], [0.01, 4.65, 11.94], [0.98, 5.86, 12.81], [0.05, 7.38, 12.81], [2.67, 5.84, 12.83], [0.78, 8.9, 12.83], [-0.02, 4.64, 13.69], [3.64, 7.05, 13.69], [0.01, 6.31, 14.23], [3.6, 5.36, 14.27], [3.01, 8.16, 14.46], [0.63, 6.69, 15.52], [2.86, 4.91, 15.72], [3.64, 8.54, 15.76], [1.34, 5.63, 16.29], [0.01, 7.81, 16.29], [0.98, 9.02, 17.16], [2.86, 5.95, 17.16], [2.67, 8.99, 17.18], [3.6, 7.47, 17.18], [-0.02, 7.79, 18.04], [1.32, 5.62, 18.04], [2.82, 4.89, 18.58], [3.6, 8.52, 18.62], [0.69, 6.73, 18.81], [3.45, 5.28, 19.87], [2.87, 8.07, 20.09], [1.32, 7.12, 20.11], [1.33, 8.76, 20.65], [2.83, 6.4, 20.66], [3.79, 7.61, 21.56], [2.83, 9.11, 21.53], [0.34, 7.52, 21.55], [1.31, 6.06, 21.53], [2.85, 6.37, 22.44], [1.26, 8.73, 22.39], [2.77, 8.11, 23.0], [1.34, 7.05, 23.03], [3.48, 5.28, 23.18], [1.9, 2.07, 43.43], [1.79, 9.11, 43.62], [4.81, 2.02, 43.25], [1.08, 4.18, 43.01], [4.68, 3.58, 42.22], [1.7, 8.21, 42.17], [3.05, 2.66, 41.62], [4.56, 0.77, 41.42], [4.03, 5.09, 41.42], [0.8, 6.99, 41.3], [3.24, 7.87, 41.32], [1.64, 0.48, 41.14], [1.85, 4.94, 41.11], [0.48, 2.89, 40.79], [2.03, 2.06, 40.12], [4.38, 6.6, 40.36], [3.57, 1.13, 39.45], [1.8, 8.22, 39.28], [2.41, 3.63, 39.19], [0.38, 5.46, 39.15], [2.92, 6.25, 39.16], [-0.41, 8.08, 39.07], [4.61, 3.43, 38.86], [1.03, 1.43, 38.71], [4.73, 0.49, 38.05], [1.9, 5.08, 38.07], [2.83, 8.7, 37.3], [4.32, 6.77, 37.17], [4.22, 2.07, 37.04], [0.9, 3.88, 36.98], [3.42, 4.72, 36.95], [1.42, 6.51, 36.89], [2.01, 1.88, 36.76], [0.24, 9.03, 36.65], [1.75, 8.11, 35.89], [4.56, 3.53, 35.89], [3.26, 7.18, 35.13], [1.98, 5.18, 35.01], [2.57, 0.55, 34.89], [0.57, 2.34, 34.82], [3.09, 3.18, 34.8], [-0.23, 4.98, 34.73], [4.8, 0.29, 34.61], [0.67, 7.51, 34.47], [4.4, 6.56, 33.72], [2.08, 1.99, 33.72], [2.99, 5.61, 32.97], [4.49, 3.68, 32.84], [3.89, 8.14, 32.71], [1.07, 0.8, 32.65], [3.59, 1.63, 32.62], [1.59, 3.42, 32.56], [1.68, 7.95, 32.43], [0.41, 5.95, 32.32], [1.91, 5.02, 31.56], [4.73, 0.44, 31.56], [3.42, 4.1, 30.8], [2.15, 2.09, 30.68], [2.24, 6.62, 30.56], [0.24, 8.41, 30.49], [3.25, 0.09, 30.46], [-0.06, 1.9, 30.4], [4.47, 6.36, 30.28], [0.84, 4.43, 30.14], [4.59, 3.46, 29.42], [1.74, 8.05, 29.41], [3.2, 2.52, 28.68], [4.67, 0.52, 28.5], [4.1, 5.0, 28.27], [0.69, 6.94, 28.33], [3.2, 7.6, 28.3], [1.79, 0.37, 28.3], [1.86, 4.97, 28.03], [0.6, 2.86, 28.03], [2.1, 1.95, 27.36], [4.35, 6.59, 27.1], [3.51, 1.03, 26.49], [1.79, 8.18, 26.37], [2.43, 3.43, 26.28], [0.4, 5.54, 26.14], [2.83, 6.14, 26.07], [-0.43, 8.15, 26.24], [4.65, 3.53, 26.17], [0.96, 1.31, 25.95], [4.7, 0.42, 25.25], [1.59, 5.67, 24.75], [3.01, 8.73, 24.29], [4.27, 2.16, 24.31], [1.04, 4.04, 24.13], [2.15, 2.14, 24.35]], "largest_force_eV_per_A": 0.056}, "notes_on_the_results": {"known_limit": "An outer plane is only partly filled on GdAlO₃(110) (which keeps GdO₂ of a plane of Gd₂O₄). Such a face's bare levels may be far from a real surface's, and so may the line-up where the crystals hardly bond. The comparison with measurements didn't count these among its partly filled polar planes. Where our DFT code holds a lanthanide's 4f shell in the core, it uses pslibrary's PAW files with an added f projector. That projector was set by agreement with VASP, so a repeat in VASP isn't wholly independent. Where a line on other endings gives only their values, their warnings weren't printed. Such an ending may have a field, charge in its bands, next to no gap or rearranged atoms, as about half of those in a test of junctions did.", "warnings": ["Alone, the slab of B₆O has states deep in its gap, as a face that isn't fully reconstructed does. Its bare levels, the dipole and the work may therefore be far from a real surface's.", "In the slab of GdAlO₃, the elements' potentials have shifted from the bulk's by amounts that differ by 0.35 eV, and their mean places its edges.", "The joined cell has next to no gap in r²SCAN, so the offsets depend on how the states there are filled."]}, "run_times": ["structure search with the learned potential PET-MAD and D3 (202 atoms): 775 s on 16 vCPUs (AMD EPYC).", "r²SCAN+rVV10 potentials and edges of a bulk crystal in our DFT code (14 atoms): 4 s on 16 vCPUs (AMD EPYC).", "HSE06 band edges of a bulk crystal in our DFT code (14 atoms): 8 s on 16 vCPUs (Intel Xeon).", "r²SCAN+rVV10 potentials and edges of a bulk crystal in our DFT code (20 atoms): 5 s on 16 vCPUs (AMD EPYC).", "HSE06 band edges of a bulk crystal in our DFT code (20 atoms): 28 s on 16 vCPUs (AMD EPYC).", "r²SCAN+rVV10 relaxation of a slab in our DFT code, 4 runs (90 to 202 atoms): 149 to 1,614 s each on 16 vCPUs (AMD EPYC, Intel Xeon).", "r²SCAN+rVV10 single point of a slab in our DFT code, 4 runs (90 to 202 atoms): 55 to 678 s each on 16 vCPUs (AMD EPYC, Intel Xeon).", "r²SCAN+rVV10 relaxation of a slab in our DFT code (112 atoms): 59 s on 16 vCPUs (AMD EPYC).", "r²SCAN+rVV10 single point of a slab in our DFT code (112 atoms): 20 s on 16 vCPUs (AMD EPYC)."]}